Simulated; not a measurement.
{"material": "P6₃/mmc MoSe₂(0001) on P4₂/m La₂Pd₂O₅(100)", "family": "junctions of semiconductors and insulators", "design": {"substrate": "La2Pd2O5", "film": "MoSe2", "fit": 1}, "method": "One abrupt interface between two stoichiometric slabs in vacuum, at 0 K, with the film strained to the substrate. Indices are on the axes of each space group's standard setting. Each crystal was relaxed beforehand in r²SCAN+rVV10 in VASP. The learned potential PET-MAD ranked its faces and endings, and with D3 chose the arrangement, and but for magnetic metals and some other magnets set the film's thinning and inner displacements and each slab's far face, which DFT holds as they are. r²SCAN+rVV10 in our DFT code (PAW, 480 eV, dipole correction) relaxed up to 6 Å on each side of the interface, and the same atoms of each slab alone, for up to three pairs of endings. The values are those of the pair with the highest work of separation less the cost of its two cuts, which is the potential's less what the bare slabs gain in DFT. Band edges are those of the unstrained bulk crystals in HSE06, plus any spin–orbit shift from r²SCAN in VASP, lined up by the atoms' potentials in each slab's middle, and followed to the interface along any field there.", "check_against_measurements": {"summary": "The valence offsets were compared with published measurements on 103 pairs, whatever face was measured, and the conduction offsets on 40, many of them derived from measured gaps. They were 0.91 and 0.93 eV off (root mean square). Half of the valence offsets were within 0.38 eV, but 19 missed by over 1 eV, and the worst by 3.9 eV. Sorted afterwards, those with a face that is said to be made neutral by a partly filled plane, or with a warning of a field, did no better than predicting no change, and those with a gap of over 6 eV were about 1.2 eV off. The work and the dipole are unchecked. About a fifth of the library was added after this comparison: most of its magnets, ordered alloys and semimetals, every crystal of over 24 atoms, and those with Pr, Nd or a noble gas.", "properties": {"valence offset": {"bar": "missed, with a mean error in a change of 0.92 eV, against a bar of 0.35 and 1.76 for predicting no change", "least_change_taken_as_resolved": "0.95 eV"}, "conduction offset": {"bar": "missed, with a mean error in a change of 0.70 eV, against a bar of 0.35 and 1.42 for predicting no change", "least_change_taken_as_resolved": "0.95 eV"}}}, "warnings": ["Nothing tests how far the two crystals would react in time, or whether this interface could be grown. Other faces, endings or oxygen contents can give very different values."], "caution": "Some of these results are doubtful; see the notes after them.", "substrate": {"formula": "La2Pd2O5", "space_group": "P4_2/m", "lattice_lengths_A": [6.678, 6.678, 5.611], "face": "(100)", "cells_in_the_ending": 1, "outer_planes_before_relaxing": "O, La at 0.7 Å, O₂ at 1.3 Å, La at 1.8 Å (the cut goes through a plane of O₂, and leaves it partly filled, with O)", "on_the_relaxed_bare_face": "each element's outermost atom lies at a depth of 0.0 Å for O, 0.7 Å for La and 2.0 Å for Pd", "hse06_gap_eV": 2.86, "r2scan_rvv10_gap_without_spin_orbit_coupling_eV": 1.48, "spin_orbit_coupling_included": true, "bare_ionisation_energy_eV": 5.47, "bare_electron_affinity_eV": 2.61}, "film": {"formula": "MoSe2", "space_group": "P6_3/mmc", "lattice_lengths_A": [3.31, 3.31, 13.126], "face": "(0001)", "cells_in_the_ending": 1, "outer_planes_before_relaxing": "Se, Mo at 1.7 Å", "on_the_relaxed_bare_face": "each element's outermost atom lies at a depth of 0.0 Å for Se and 1.7 Å for Mo", "note": "The lattice lengths are the unstrained crystal's, and the bare levels the strained film's.", "hse06_gap_eV": 1.4, "r2scan_rvv10_gap_without_spin_orbit_coupling_eV": 1.0, "spin_orbit_coupling_included": true, "bare_ionisation_energy_eV": 5.37, "bare_electron_affinity_eV": 3.96}, "fit": "4 cells of MoSe₂(0001) on 1 of La₂Pd₂O₅(100), with [1-100] along [001], in 37.5 Å² and 120 atoms; the film is strained by +0.9% and −2.1% in the plane and +0.5% along its normal", "values": {"valence_offset_eV": 0.43, "conduction_offset_eV": -1.03, "work_of_separation_J_per_m2": 0.45, "shortest_distance_across_A": 2.89, "interface_dipole_eV": 0.32, "alignment": "straddling (type I), with the lower conduction edge in MoSe₂ and the higher valence edge in MoSe₂"}, "standard_errors": {}, "definitions": {"valence_offset_eV": "The film's valence edge less the substrate's.", "conduction_offset_eV": "The film's conduction edge less the substrate's.", "work_of_separation_J_per_m2": "The energy to part the interface into two relaxed slabs, with the film still strained.", "shortest_distance_across_A": "The shortest distance between an atom of the substrate and one of the film.", "interface_dipole_eV": "How far joining raises the film's levels against the substrate's, from where a common vacuum level puts them."}, "search": ["the learned potential PET-MAD, with D3's dispersion, relaxed 32 placings, and has a work of separation of 0.59 J/m² for this one", "La₂Pd₂O₅ ends, before relaxing and in one cell of its face, in O, La at 0.7 Å, O₂ at 1.3 Å, La at 1.8 Å (the cut goes through a plane of O₂, and leaves it partly filled, with O)", "MoSe₂ ends, before relaxing and in one cell of its face, in Se, Mo at 1.7 Å"], "other_endings": [], "bonding": "shortest distance across 2.89 Å (Se–O, the film's atom first); contacts within 1.17 times their covalent radii and 0.7 Å of both atoms' shortest: Se–La 8.0 per nm² at 3.43–3.54 Å", "structure": {"cell_A": [[5.611, 0.0, 0.0], [0.0, 6.678, 0.0], [0.0, 0.0, 67.2]], "symbols": "O La O O La Pd O O Pd Pd O O Pd La O O La O O La O O La Pd Pd O O Pd O O Pd La O O La O O La O O La Pd Pd O O Pd O O Pd La O O La O O La O O La Pd Pd O O Pd O O Pd La O O La O Se Mo Se Se Mo Se Se Mo Se Se Mo Se Se Mo Se Se Mo Se Se Mo Se Se Mo Se Se Mo Se Se Mo Se Se Mo Se Se Mo Se Se Mo Se Se Mo Se Se Mo Se Se Mo Se", "substrate_atoms": 72, "positions_from_the_learned_potential_A": [[4.08, 0.41, 7.67], [5.45, 1.92, 8.37], [4.24, 3.91, 8.94], [1.42, 3.99, 8.89], [2.98, 5.96, 9.2], [2.76, 2.7, 9.66], [1.38, 1.31, 10.19], [4.14, 1.35, 10.31], [0.05, 4.63, 10.22], [5.61, 2.06, 11.53], [4.19, 5.35, 11.46], [1.47, 5.35, 11.49], [2.82, 4.0, 12.15], [2.8, 0.71, 12.44], [1.38, 2.72, 12.87], [4.26, 2.72, 12.89], [0.0, 4.92, 13.49], [4.21, 0.0, 14.2], [1.4, 0.0, 14.2], [0.0, 1.76, 14.92], [4.25, 3.97, 15.54], [1.36, 3.97, 15.54], [2.81, 5.96, 15.96], [2.81, 2.7, 16.27], [0.0, 4.61, 16.91], [1.45, 1.34, 16.91], [4.17, 1.34, 16.91], [0.0, 2.06, 18.18], [4.17, 5.34, 18.18], [1.45, 5.34, 18.18], [2.81, 3.97, 18.82], [2.81, 0.71, 19.12], [1.36, 2.7, 19.54], [4.25, 2.7, 19.54], [0.0, 4.92, 20.17], [4.21, 0.0, 20.88], [1.4, 0.0, 20.88], [0.0, 1.76, 21.59], [4.25, 3.97, 22.22], [1.36, 3.97, 22.22], [2.81, 5.96, 22.64], [2.81, 2.7, 22.94], [0.0, 4.61, 23.59], [1.45, 1.34, 23.59], [4.17, 1.34, 23.59], [0.0, 2.06, 24.85], [4.17, 5.34, 24.85], [1.45, 5.34, 24.85], [2.81, 3.97, 25.49], [2.81, 0.71, 25.8], [1.36, 2.7, 26.22], [4.25, 2.7, 26.22], [0.0, 4.92, 26.85], [4.21, 0.0, 27.56], [1.4, 0.0, 27.56], [0.0, 1.76, 28.27], [4.22, 3.96, 28.89], [1.34, 3.96, 28.87], [2.81, 5.97, 29.33], [2.78, 2.69, 29.61], [5.6, 4.63, 30.23], [1.43, 1.34, 30.3], [4.14, 1.34, 30.25], [5.56, 2.07, 31.52], [4.22, 5.37, 31.57], [1.46, 5.33, 31.43], [2.83, 3.99, 32.09], [2.63, 0.74, 32.56], [1.36, 2.78, 32.8], [4.18, 2.7, 32.84], [0.13, 4.74, 33.43], [1.38, 6.41, 34.01], [3.08, 6.34, 59.53], [2.16, 4.66, 57.87], [3.08, 6.33, 56.22], [2.15, 4.66, 52.92], [3.08, 6.33, 51.25], [2.15, 4.66, 49.59], [3.09, 6.33, 46.33], [2.16, 4.66, 44.66], [3.09, 6.33, 43.0], [2.16, 4.67, 39.71], [3.08, 6.34, 38.04], [2.18, 4.65, 36.39], [3.08, 3.0, 59.53], [2.16, 1.33, 57.87], [3.08, 2.99, 56.22], [2.15, 1.32, 52.92], [3.08, 2.99, 51.25], [2.15, 1.32, 49.59], [3.09, 2.99, 46.33], [2.16, 1.32, 44.66], [3.09, 2.99, 43.0], [2.16, 1.33, 39.71], [3.09, 3.0, 38.06], [2.18, 1.34, 36.39], [0.27, 1.33, 59.53], [4.96, 6.33, 57.87], [0.27, 1.33, 56.22], [4.96, 6.33, 52.92], [0.27, 1.32, 51.25], [4.96, 6.33, 49.59], [0.28, 1.33, 46.33], [4.97, 6.33, 44.66], [0.28, 1.32, 43.0], [4.97, 6.34, 39.69], [0.3, 1.34, 38.04], [4.96, 6.35, 36.39], [0.27, 4.67, 59.53], [4.96, 3.0, 57.87], [0.27, 4.66, 56.22], [4.96, 2.99, 52.92], [0.27, 4.66, 51.25], [4.96, 2.99, 49.59], [0.28, 4.66, 46.33], [4.97, 2.99, 44.66], [0.28, 4.66, 43.0], [4.98, 3.0, 39.7], [0.29, 4.67, 38.04], [4.96, 3.0, 36.39]], "relaxed_positions_A": [[4.08, 0.41, 7.67], [5.45, 1.92, 8.37], [4.24, 3.91, 8.94], [1.42, 3.99, 8.89], [2.98, 5.96, 9.2], [2.76, 2.7, 9.66], [1.38, 1.31, 10.19], [4.14, 1.35, 10.31], [0.05, 4.63, 10.22], [5.61, 2.06, 11.53], [4.19, 5.35, 11.46], [1.47, 5.35, 11.49], [2.82, 4.0, 12.15], [2.8, 0.71, 12.44], [1.38, 2.72, 12.87], [4.26, 2.72, 12.89], [0.0, 4.92, 13.49], [4.21, 0.0, 14.2], [1.4, 0.0, 14.2], [0.0, 1.76, 14.92], [4.25, 3.97, 15.54], [1.36, 3.97, 15.54], [2.81, 5.96, 15.96], [2.81, 2.7, 16.27], [0.0, 4.61, 16.91], [1.45, 1.34, 16.91], [4.17, 1.34, 16.91], [0.0, 2.06, 18.18], [4.17, 5.34, 18.18], [1.45, 5.34, 18.18], [2.81, 3.97, 18.82], [2.81, 0.71, 19.12], [1.36, 2.7, 19.54], [4.25, 2.7, 19.54], [0.0, 4.92, 20.17], [4.21, 0.0, 20.88], [1.4, 0.0, 20.88], [0.0, 1.76, 21.59], [4.25, 3.97, 22.22], [1.36, 3.97, 22.22], [2.81, 5.96, 22.64], [2.81, 2.7, 22.94], [0.0, 4.61, 23.59], [1.45, 1.34, 23.59], [4.17, 1.34, 23.59], [0.0, 2.06, 24.85], [4.17, 5.34, 24.85], [1.45, 5.34, 24.85], [2.81, 3.97, 25.49], [2.81, 0.71, 25.8], [1.36, 2.7, 26.22], [4.25, 2.7, 26.22], [0.0, 4.92, 26.85], [4.21, 0.0, 27.56], [1.4, 0.0, 27.56], [0.0, 1.76, 28.27], [4.23, 3.97, 28.9], [1.35, 3.96, 28.88], [2.81, 5.97, 29.32], [2.79, 2.69, 29.62], [5.61, 4.62, 30.25], [1.44, 1.33, 30.29], [4.14, 1.32, 30.26], [5.56, 2.06, 31.52], [4.24, 5.38, 31.61], [1.47, 5.34, 31.46], [2.85, 3.99, 32.12], [2.64, 0.74, 32.53], [1.37, 2.76, 32.82], [4.19, 2.68, 32.86], [0.15, 4.71, 33.43], [1.43, 6.39, 34.06], [3.06, 6.34, 59.46], [2.14, 4.67, 57.8], [3.06, 6.34, 56.14], [2.13, 4.66, 52.84], [3.06, 6.33, 51.17], [2.13, 4.66, 49.51], [3.07, 6.34, 46.25], [2.14, 4.67, 44.59], [3.07, 6.34, 42.92], [2.14, 4.66, 39.67], [3.06, 6.33, 38.0], [2.16, 4.64, 36.34], [3.06, 3.0, 59.46], [2.14, 1.33, 57.8], [3.06, 3.0, 56.14], [2.13, 1.32, 52.84], [3.06, 2.99, 51.17], [2.13, 1.33, 49.51], [3.07, 3.0, 46.25], [2.14, 1.33, 44.59], [3.07, 3.0, 42.92], [2.14, 1.31, 39.67], [3.07, 2.98, 38.03], [2.16, 1.33, 36.33], [0.25, 1.33, 59.46], [4.94, 6.34, 57.8], [0.25, 1.33, 56.14], [4.94, 6.33, 52.84], [0.25, 1.33, 51.17], [4.94, 6.33, 49.51], [0.26, 1.33, 46.25], [4.95, 6.34, 44.59], [0.26, 1.33, 42.92], [4.95, 6.33, 39.65], [0.28, 1.32, 37.99], [4.93, 6.34, 36.34], [0.25, 4.67, 59.46], [4.94, 3.0, 57.8], [0.25, 4.67, 56.14], [4.94, 2.99, 52.84], [0.25, 4.66, 51.17], [4.94, 3.0, 49.51], [0.26, 4.67, 46.25], [4.95, 3.0, 44.59], [0.26, 4.67, 42.92], [4.97, 2.99, 39.66], [0.27, 4.66, 37.99], [4.94, 2.98, 36.34]], "largest_force_eV_per_A": 0.025}, "notes_on_the_results": {"warnings": ["La₂Pd₂O₅'s bare levels, and so the dipole, are those of its partly filled plane, and may be far from a real surface's. So may the line-up, where the crystals hardly bond."]}, "run_times": ["structure search with the learned potential PET-MAD and D3 (120 atoms): 178 s on 16 vCPUs (AMD EPYC).", "r²SCAN+rVV10 potentials and edges of a bulk crystal in our DFT code, 2 runs (6 to 18 atoms): 5 to 8 s each on 16 vCPUs (AMD EPYC).", "HSE06 band edges of a bulk crystal in our DFT code, 2 runs (6 to 18 atoms): 9 to 20 s each on 16 vCPUs (AMD EPYC, Intel Xeon).", "r²SCAN+rVV10 relaxation of a slab in our DFT code, 3 runs (48 to 120 atoms): 93 to 951 s each on 16 vCPUs (AMD EPYC).", "r²SCAN+rVV10 single point of a slab in our DFT code, 3 runs (48 to 120 atoms): 39 to 189 s each on 16 vCPUs (AMD EPYC)."]}